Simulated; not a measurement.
{"formula": "Tl2Ra3O6", "space_group": "I4/mmm", "property": "plasma frequency and Fermi velocity", "method": {"name": "r²SCAN", "program": "The DFT code and BoltzTraP2 26.3.1", "known_error": "In our tests on 28 metals, its plasma frequencies missed the measured ones by 13% in the median and were mostly too high, most of all in the magnets Fe and FeSn, at 1.7 and 2.6 times the measured."}, "notes": ["BoltzTraP2 interpolated the bands from 244 irreducible k-points. The sums over the Fermi surface are at 300 K, without spin–orbit coupling. The plasma frequency is Drude's, unscreened. All electrons are taken to have one mean free path λ, which isn't calculated. Correlations that make electrons heavier are left out.", "The remaining notes are on the crystal's structure and ground state.", "Nearly all the compounds of Ra from which the hull is built are copies of like elements' compounds, so a missing competing phase is likelier than usual."], "caution": "Some of these results are doubtful; see the notes after them.", "structure": {"cell": {"a": 4.387, "c": 22.242}, "sites": [["Tl", "4e", 0, 0, 0.3981], ["Ra", "2a", 0, 0, 0], ["Ra", "4e", 0, 0, 0.1819], ["O", "4e", 0, 0, 0.3005], ["O", "8g", 0, 0.5, 0.0842]], "relaxed_in": "r²SCAN", "starting_structure": "a guess, made by putting other elements into another crystal's structure, with its cell estimated from like compounds, by learned potentials and a fit to DFT's volumes"}, "values": {"plasma_frequency_eV": 0.98, "rms_fermi_velocity_1e5_m_per_s": 2.89, "resistivity_times_mean_free_path_1e-16_ohm_m2": 176, "lowest_plasma_frequency_eV": 0.53, "highest_plasma_frequency_eV": 1.14, "resistivity_times_mean_free_path_along_best_axis_1e-16_ohm_m2": 128, "resistivity_times_mean_free_path_along_worst_axis_1e-16_ohm_m2": 699}, "ground_state": {"method": "r²SCAN", "program": "dft", "energy_above_hull_meV_per_atom": 0, "magnetic_order": "none"}, "notes_on_the_results": {"notes": ["The plasma frequency is 1.14 eV in the ab plane and 0.53 along c, with a root mean square of 0.98. On their own k-mesh, these sums have 0.085 states per eV and atom at the Fermi level.", "The resistivity times λ is 128 × 10⁻¹⁶ Ω m² in the ab plane and 699 along c, with a harmonic mean of 176.", "In this method it has few carriers, whose number rests on a slight overlap of the bands, so these figures are only rough.", "The remaining notes are on the crystal's structure and ground state.", "The ground state's bands, in r²SCAN, touch or overlap only slightly, and that functional can close a real gap."]}, "run_times": {"this_property": ["r²SCAN single point with band energies (11 atoms, 243 k-points, bands at 60 k-points): 49 s on 4 vCPUs (Intel Xeon).", "r²SCAN single point with band energies, 4 runs (11 atoms, 243 k-points): from 9 s (bands at 244 k-points) to 30 s (bands at 320 k-points) on 16 vCPUs, summing to 77 s.", "BoltzTraP2, band interpolation and Boltzmann transport, 3 runs (11 atoms, 4 bands): from 2 s (60 irreducible k-points) to 2 s (244 irreducible k-points) on 4 vCPUs (AMD EPYC), summing to 6 s.", "Together these used 24 vCPU-minutes."]}}